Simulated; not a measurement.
{"reaction": "Co(tmeda)Cl2 + Al(C2H5)3 → Co(tmeda)(C2H5)Cl + Al(C2H5)2Cl", "what": "Exchange of ligands in the gas: Cl on Co changes places with C2H5 on the Al of Al(C2H5)3.", "abbreviations": {"tmeda": "tetramethylethylenediamine, C6H16N2"}, "about": "One reaction of two uncharged molecules in the gas. The first is a precursor for atomic layer or chemical vapour deposition, a fragment of one or the product of its earlier exchanges, and the other a co-reactant, etchant, by-product or radical that it may meet. Such reactions run where doses overlap, and are only analogues of those on a surface. The reaction was listed by rule, so the same pair may react faster in another way, and its molecules may never have been made. Each is taken as a monomer, though some, such as BH3 and many of Al's, dimerise. Formulas show which atoms are joined, and no multiple bonds.", "method": {"program": "PySCF 2.15.1, in Gaussian basis sets with density fitting. Elements beyond Kr have scalar-relativistic core potentials, and lighter ones no relativity.", "search": "The learned potential OrbMol-v2 searched each molecule's shapes, conformers and spins. It sought the path from random guesses with the bonds half made, and by drawing the free molecules together, and followed each saddle down on both sides. Isomers of one complex are taken to interconvert freely.", "structures": "The lowest few forms of each molecule and the lowest path's saddles were relaxed in ωB97X-D3(BJ), in def2-TZVP with def2-SVP on C and H. So were that path's intermediates, and the reactants' complex and the deepest one where the potential binds them by over 34 kJ/mol, in one whole spin. That functional also gave the harmonic vibrations (by finite differences), the dipoles, the Mayer bond orders and the Hirshfeld charges, whose free atoms are spherical, spin-restricted Hartree–Fock ones.", "energies": "Single points on those structures in def2-TZVPD, with no counterpoise correction. ωB97M-V is the main method, and each molecule has the spin that is lowest in it. Open shells are unrestricted, and so is a singlet saddle, pair's complex or molecule with a partly filled d shell, where ωB97X-D3(BJ) finds that lower. Those states were tested for stability only in that functional, from which the others start. The d⁰ molecules of Cr, Ru and Os were tested too, unless a doubt says otherwise, but are taken as open shells only where all four functionals prefer that by 8 kJ/mol or more, since exact exchange favours it. Other singlet molecules are restricted and untested. r²SCAN has no exact exchange, and usually puts barriers too low. Spin–orbit coupling is left out, but for the levels of free O, OH and halogen atoms, which are from separate first-order PBE0 runs in our DFT code.", "thermal_terms": "Ideal gases at 1 bar, of rigid rotors with unscaled harmonic vibrations, each in one conformer. The entropy of modes under about 100 cm⁻¹ is damped by Grimme's formula. All the methods share these terms.", "rates": "Transition-state theory from the free reactants over each saddle, with Eckart's tunnelling. That is in series with their meeting, as hard spheres 5 Å across, and with the products' parting, by detailed balance with such a meeting (or for a single product, with its falling apart at kT/h). They're forward rates, in the limit of high pressure, with any complex in a steady state. An error of 10 kJ/mol changes one eightfold at 300 °C. The shared entropies' error can be tenfold too, and isn't in the spread."}, "known_errors": ["Against measurements on small molecules, ωB97M-V missed three of our five marks. Its reaction enthalpies are off by 7 kJ/mol on average (8%) in 27 cases with no transition metal, which passed, and by 20 (24%) in 14 with one, which missed. Its 16 rates of abstraction are off threefold on average, which passed. Its 12 other rates are off twentyfold, and their changes between like cases by 106%, which missed. The worst are its only two of transition metals: Ti(NMe2)4 with NH3 is ten million times too slow, for no known reason, and Fe(CO)4 with H2, which changes spin, 20,000 times too fast. Its 20 activation energies are off by 7 kJ/mol (42%), which missed. In that order CCSD(T), which lacks that Ti case, is off by 6%, 16%, elevenfold, eightfold and 21%. Four more cases have no calculated rate. Nearly all the rates are of silanes and germanes, and none is of Mo, W, Ru, Rh or Ir, nor of an exchange between centres, a silylation, an addition to an oxo or a transfer of O.", "In 47 random cases with a rate, most of them small, a separate search from other random starts gave one over ten times higher in 1 (2%), by 300,000 times, and over ten times lower in 2.", "DFT refines only the potential's lowest saddle for a stage, unless that fails. "], "molecules": {"Co(tmeda)Cl2": {"spin": "quartet", "reacting_bonds": ["Co–Cl 2.21 Å, order 0.85"], "charges_e": ["Co +0.26"], "dipole_D": 8.75, "symmetry_number": 2}, "Al(C2H5)3": {"spin": "singlet", "reacting_bonds": ["Al–C 1.96 Å, order 1.03"], "charges_e": ["Al +0.57"], "dipole_D": 0.0, "symmetry_number": 3}, "Co(tmeda)(C2H5)Cl": {"spin": "quartet", "reacting_bonds": ["Co–C 2.00 Å, order 0.94"], "charges_e": ["Co +0.23"], "dipole_D": 8.07, "symmetry_number": 1}, "Al(C2H5)2Cl": {"spin": "singlet", "reacting_bonds": ["Al–Cl 2.11 Å, order 1.14"], "charges_e": ["Al +0.56"], "dipole_D": 2.16, "symmetry_number": 2}}, "reaction_enthalpy_at_298_K_kJ_mol": {"ωB97M-V": 26.2, "PW6B95-D3(BJ)": 26.8, "PBE0-D3(BJ)": 26.3, "r²SCAN-D4": 17.0, "range": "9.8 kJ/mol, 41% of their mean size", "signs": "agree"}, "of_which_zero_point_kJ_mol": -0.7, "reaction_entropy_at_298_K_J_mol_K": 5.5, "ωB97M-V_reaction_free_energy_at_1_bar_kJ_mol": {"100 °C": 24.0, "200 °C": 23.3, "300 °C": 22.5, "400 °C": 21.7}, "paths": [{"whole_spin": "quartet", "tries": 248, "path": "The lowest that one search found. A lower one may exist.", "another_search": "Those tries were in two searches, and the other's path is 6.7 powers of ten slower at 300 °C in ωB97M-V.", "stages": [{"no_barrier": "On the potential the free products can fall together into the reactants' complex with no barrier. ωB97X-D3(BJ) single points at 19 places on that approach, from +6 to -120 kJ/mol over those molecules in their lowest spins, show none over 4 kJ/mol, though one between two of them wouldn't show, and that functional and basis tend to bind more than ωB97M-V does."}], "lowest_complexes_found": [{"what": "the products' complex", "enthalpy_over_the_free_reactants_at_298_K_kJ_mol": {"ωB97M-V": -97.5, "PW6B95-D3(BJ)": -99.3, "PBE0-D3(BJ)": -95.3, "r²SCAN-D4": -103.2, "range": "7.9 kJ/mol, 8% of their mean size", "signs": "agree"}, "entropy_at_298_K_J_mol_K": -198.2, "parting": ["Co–Cl 3.04 Å, order 0.13", "Al–C 4.15 Å, order 0.00"], "forming": ["Co–C 1.99 Å, order 0.98", "Al–Cl 2.20 Å, order 0.84"], "other_bonds_between_the_two": ["Cl–Al 2.31 Å, order 0.58"], "charge_on_the_first_reactants_atoms_e": 0.31, "spin_on_them": 2.83}, {"what": "the reactants' complex", "enthalpy_over_the_free_reactants_at_298_K_kJ_mol": {"ωB97M-V": -82.2, "PW6B95-D3(BJ)": -84.0, "PBE0-D3(BJ)": -80.6, "r²SCAN-D4": -79.1, "range": "4.9 kJ/mol, 6% of their mean size", "signs": "agree"}, "entropy_at_298_K_J_mol_K": -197.9, "parting": ["Co–Cl 2.28 Å, order 0.66", "Al–C 1.99 Å, order 0.94"], "forming": ["Co–C 3.36 Å, order 0.05", "Al–Cl 2.41 Å, order 0.43"], "charge_on_the_first_reactants_atoms_e": 0.34, "spin_on_them": 2.98}]}], "rates": {"caution": "Some of these results are doubtful; see the notes after them.", "no_saddle": "The methods enter only by the reaction's free energy, so their agreement says nothing of the rate's error.", "°C": [100, 200, 300, 400], "log10_rate_constant_cm3_per_molecule_and_s": {"ωB97M-V": [-13.0, -12.1, -11.6, -11.2], "PW6B95-D3(BJ)": [-13.1, -12.2, -11.6, -11.2], "PBE0-D3(BJ)": [-13.0, -12.1, -11.6, -11.2], "r²SCAN-D4": [-11.7, -11.1, -10.7, -10.5], "range": [1.4, 1.1, 0.9, 0.7]}, "ωB97M-V_log10_chance_per_collision": [-3.4, -2.6, -2.1, -1.7], "ωB97M-V_limited_at_300_°C_by": "the products' parting, so this is only a ceiling, and the need to line up can make the real rate far lower", "notes_on_the_results": {"caution": ["The other search's path has a saddle, whose enthalpy in ωB97M-V is +6 kJ/mol over the free reactants, and gives a log10 rate constant of -18.2 at 300 °C. The path here may go through as narrow a pass, whose entropy its ceiling leaves out, so the real rate may be as low as that."]}}, "doubts": ["Some of these results are doubtful; see the notes after them."], "notes_on_the_results": {"doubts": ["The other search's path has a saddle, whose enthalpy in ωB97M-V is +6 kJ/mol over the free reactants, and gives a log10 rate constant of -18.2 at 300 °C. The path here may go through as narrow a pass, whose entropy its ceiling leaves out, so the real rate may be as low as that."]}, "run_times": ["search over shapes, conformers and spins, with the learned potential OrbMol-v2, 2 runs (27 to 33 atoms): 89 to 231 s each on 16 vCPUs (AMD EPYC).", "ωB97X-D3(BJ) relaxations and vibrations, and single points in four functionals, in PySCF, 2 runs (27 to 33 atoms): 9,839 to 12,438 s each on 16 vCPUs (AMD EPYC, Intel Xeon).", "search over shapes, conformers and spins, with the learned potential OrbMol-v2, 2 runs (16 to 22 atoms): 55 to 98 s each on 4 vCPUs (AMD EPYC).", "ωB97X-D3(BJ) relaxations and vibrations, and single points in four functionals, in PySCF, 2 runs (16 to 22 atoms): 462 to 856 s each on 8 vCPUs (AMD EPYC).", "search for a reaction's path, with the learned potential OrbMol-v2 (49 atoms): 9,256 s on 16 vCPUs (AMD EPYC).", "ωB97X-D3(BJ) saddle search and vibrations, and single points in four functionals, in PySCF (49 atoms): 45,046 s on 32 vCPUs (AMD EPYC).", "ωB97X-D3(BJ) relaxation of a complex, its vibrations, and single points in four functionals, in PySCF, 4 runs (49 atoms): 31,075 to 47,728 s each on 32 vCPUs (AMD EPYC, Intel Xeon).", "search for a reaction's path, with the learned potential OrbMol-v2 (49 atoms): 2,824 s on 32 vCPUs (AMD EPYC).", "ωB97X-D3(BJ) single points along a path, in PySCF (49 atoms): 15,147 s on 32 vCPUs (AMD EPYC)."]}